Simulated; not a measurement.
{"series": "O replaced by 2 F (1/3 for each (1×1) cell), on bare (110) faces of the class: oxide", "what_changes": "the material, and with it the slab's cell and thickness", "about": "These values are gathered from the members' own records, and the series may have further members that aren't given here. A pair of members is compared in the methods that have both. The methods disagree on it if two put it in opposite orders, each by more than any stated margin, and it's otherwise too close to tell if one is within that margin. Signs are counted likewise. A percentage is null where the mean size is within the margin. Agreement between methods doesn't show that they're right.", "quantities": [{"quantity": "the mean energy of O(surface) + 2 HF(g) → 2 F(surface) + H₂O(g), in eV", "methods_and_checks": ["r²SCAN+rVV10, on the lowest structures that a search on learned potentials and DFT's relaxations found. A mean or a change counts from the starting surface. RPBE, rev-vdW-DF2 and HSE06 are single points on the r²SCAN+rVV10 structures and lattice, and of those only rev-vdW-DF2 has dispersion. The cell keeps the untreated lattice, so a modified layer can be strained. Energies have no zero-point, thermal or spin–orbit terms, and none is a barrier. These values haven't been checked against measurements."], "members": [{"member": "bare rutile GeO₂(110), at 1.9 per nm²", "note": "The added atoms lie on the surface, and break none of its back bonds.", "r²SCAN+rVV10": -1.69, "RPBE": -1.01, "rev-vdW-DF2": -1.34, "HSE06": -1.39}, {"member": "bare rutile SnO₂(110), at 1.6 per nm²", "note": "The added atoms lie on the surface, and break none of its back bonds.", "r²SCAN+rVV10": -2.24, "RPBE": -1.55, "rev-vdW-DF2": -1.84, "HSE06": -1.97}, {"member": "bare rutile TiO₂(110), at 1.7 per nm²", "note": "Back bonds broken in the cell, besides those of the atoms that were exchanged: 2. Added atoms that lie beneath a neighbour: 0.", "r²SCAN+rVV10": -1.99, "RPBE": -1.44, "rev-vdW-DF2": -1.74, "HSE06": -1.74}], "agreement": {"margin": 0.03, "all methods": {"on_each_member's_sign": {"agree": 3, "disagree": 0}, "on_each_pair's_order": {"agree": 3, "disagree": 0}}, "RPBE against r²SCAN+rVV10": {"on_each_member's_sign": {"agree": 3, "disagree": 0}, "on_each_pair's_order": {"agree": 3, "disagree": 0}, "mean_difference": 0.64, "mean_absolute_difference_as_percent_of_the_mean_size": 32.4, "mean_absolute_difference_in_changes_between_members_as_percent_of_their_mean_size": 25.5}, "rev-vdW-DF2 against r²SCAN+rVV10": {"on_each_member's_sign": {"agree": 3, "disagree": 0}, "on_each_pair's_order": {"agree": 3, "disagree": 0}, "mean_difference": 0.333, "mean_absolute_difference_as_percent_of_the_mean_size": 16.9, "mean_absolute_difference_in_changes_between_members_as_percent_of_their_mean_size": 27.3}, "HSE06 against r²SCAN+rVV10": {"on_each_member's_sign": {"agree": 3, "disagree": 0}, "on_each_pair's_order": {"agree": 3, "disagree": 0}, "mean_difference": 0.273, "mean_absolute_difference_as_percent_of_the_mean_size": 13.9, "mean_absolute_difference_in_changes_between_members_as_percent_of_their_mean_size": 9.1}}}, {"quantity": "the rise of the vacuum level over the slab's inside, in eV", "methods_and_checks": [{"for": ["bare rutile GeO₂(110), at 1.9 per nm²", "bare rutile SnO₂(110), at 1.6 per nm²"], "about": "r²SCAN+rVV10, on the lowest structures that a search on learned potentials and DFT's relaxations found. A mean or a change counts from the starting surface. RPBE, rev-vdW-DF2 and HSE06 are single points on the r²SCAN+rVV10 structures and lattice, and of those only rev-vdW-DF2 has dispersion. The cell keeps the untreated lattice, so a modified layer can be strained. Energies have no zero-point, thermal or spin–orbit terms, and none is a barrier. These values haven't been checked against measurements."}, {"for": ["bare rutile TiO₂(110), at 1.7 per nm²"], "about": "r²SCAN+rVV10, on the lowest structures that a search on learned potentials and DFT's relaxations found. A mean or a change counts from the starting surface. RPBE, rev-vdW-DF2 and HSE06 are single points on the r²SCAN+rVV10 structures and lattice, and of those only rev-vdW-DF2 has dispersion. The cell keeps the untreated lattice, so a modified layer can be strained. Energies have no zero-point, thermal or spin–orbit terms, and none is a barrier. These values haven't been checked against measurements. A rebuilt layer's shift of levels depends on the structure that its search ended in, which all the methods share. In 76 such layers a second search moved it by a mean 22% (0.24 eV) in r²SCAN+rVV10, and by up to 2 eV, with a change of sign. It moved 78 plain overlayers' shifts by a mean 4%, and seven of those by 0.05 to 0.5 eV."}], "members": [{"member": "bare rutile GeO₂(110), at 1.9 per nm²", "r²SCAN+rVV10": 0.5, "RPBE": 0.51, "rev-vdW-DF2": 0.5, "HSE06": 0.52}, {"member": "bare rutile SnO₂(110), at 1.6 per nm²", "r²SCAN+rVV10": 0.58, "RPBE": 0.61, "rev-vdW-DF2": 0.6, "HSE06": 0.6}, {"member": "bare rutile TiO₂(110), at 1.7 per nm²", "r²SCAN+rVV10": 0.62, "RPBE": 0.62, "rev-vdW-DF2": 0.6, "HSE06": 0.66}], "agreement": {"margin": 0.03, "all methods": {"on_each_member's_sign": {"agree": 3, "disagree": 0}, "on_each_pair's_order": {"agree": 2, "disagree": 0, "too_close_to_tell": 1}}, "RPBE against r²SCAN+rVV10": {"on_each_member's_sign": {"agree": 3, "disagree": 0}, "on_each_pair's_order": {"agree": 2, "disagree": 0, "too_close_to_tell": 1}, "mean_difference": 0.0133, "mean_absolute_difference_as_percent_of_the_mean_size": 2.4, "mean_absolute_difference_in_changes_between_members_as_percent_of_their_mean_size": 25.0}, "rev-vdW-DF2 against r²SCAN+rVV10": {"on_each_member's_sign": {"agree": 3, "disagree": 0}, "on_each_pair's_order": {"agree": 2, "disagree": 0, "too_close_to_tell": 1}, "mean_difference": 0.0, "mean_absolute_difference_as_percent_of_the_mean_size": 2.4, "mean_absolute_difference_in_changes_between_members_as_percent_of_their_mean_size": 33.3}, "HSE06 against r²SCAN+rVV10": {"on_each_member's_sign": {"agree": 3, "disagree": 0}, "on_each_pair's_order": {"agree": 3, "disagree": 0}, "mean_difference": 0.0267, "mean_absolute_difference_as_percent_of_the_mean_size": 4.7, "mean_absolute_difference_in_changes_between_members_as_percent_of_their_mean_size": 16.7}}}]}